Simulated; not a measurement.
{"material": "amorphous Ge₂₈Si₁₇Sb₈S₂₉.₁Te₁₇.₉", "family": "chalcogenide glasses", "design": {"Ge": 28, "As": 0, "Sb": 8, "Si": 17, "Ga": 0, "chalcogens": {"S": 62, "Te": 38}}, "nominal_atomic_percent": {"Ge": 28, "Si": 17, "Sb": 8, "S": 29.14, "Te": 17.86}, "method": "One small cell of this glass, which a learned potential quenched from the melt. r²SCAN-D3 in the DFT code relaxed the atoms without spin, in a cell whose volume the potential had set, and HSE06 was run on the result. A gap lies between a cell's highest filled and lowest empty levels at Γ. The gap without tail states leaves about four orbitals per hundred atoms out of each band. The formation energy is from the elements' crystals, with no correction. The quench is many orders of magnitude faster than any real melt's, and the glass has no hydrogen or pores, so a deposited film may be denser or lighter. This composition may crystallise or unmix when it is really melted. In tests r²SCAN-D3 lowered the potential's resting cells by 20 to 75 meV/atom, so the potential's structures are approximate.", "check_against_measurements": "None of these values has been checked against measurements.", "atoms_in_the_cell": {"Ge": 22, "S": 23, "Sb": 6, "Si": 14, "Te": 14}, "shows_crystalline_order": false, "formation_energy_ev_per_atom": -0.133, "r2scan_gap_ev": 0.607, "r2scan_gap_without_tail_states_ev": 1.411, "hse06_gap_ev": 0.816, "hse06_gap_without_tail_states_ev": 1.776, "relaxation": {"converged": true, "steps": 18, "energy_change_ev": -2.214, "largest_force_left_ev_per_angstrom": 0.029}, "structure_from_the_learned_potential": {"cubic_cell_side_angstrom": 13.381, "positions_angstrom": {"Ge": [[8.645, 5.041, 12.575], [0.935, 2.613, 8.584], [12.744, 3.616, 6.976], [2.703, 4.063, 2.726], [10.255, 9.254, 8.379], [11.974, 7.934, 4.416], [11.083, 4.311, 8.854], [7.029, 6.391, 7.92], [7.935, 2.874, 8.594], [4.662, 5.142, 0.495], [7.181, 12.655, 4.44], [10.945, 11.874, 12.307], [10.026, 4.174, 2.773], [1.033, 11.6, 11.038], [7.566, 7.495, 10.203], [7.499, 9.183, 0.297], [4.413, 11.174, 8.513], [12.304, 3.302, 3.17], [4.595, 0.971, 6.897], [11.729, 13.233, 2.544], [5.185, 5.614, 4.55], [9.448, 9.88, 12.279]], "S": [[0.889, 8.468, 12.85], [5.254, 9.166, 7.789], [3.863, 6.128, 2.566], [13.348, 7.339, 6.249], [3.833, 6.719, 6.16], [11.183, 6.95, 0.465], [9.737, 6.608, 10.687], [0.024, 3.187, 10.611], [0.015, 6.641, 9.892], [0.34, 7.008, 2.608], [3.019, 5.035, 10.306], [10.183, 2.056, 9.343], [8.937, 4.88, 7.877], [7.094, 3.003, 5.094], [0.84, 5.027, 13.178], [7.565, 3.501, 10.974], [4.664, 2.626, 8.49], [4.798, 1.291, 2.983], [3.598, 3.625, 4.988], [8.476, 8.064, 6.886], [10.049, 1.737, 5.828], [13.113, 10.005, 9.862], [10.47, 3.54, 12.619]], "Sb": [[5.157, 11.301, 3.33], [6.518, 1.499, 1.146], [2.687, 12.397, 6.835], [8.433, 7.796, 2.425], [11.946, 10.85, 1.294], [8.834, 0.358, 2.619]], "Si": [[6.905, 9.48, 6.495], [12.095, 2.082, 5.258], [9.358, 2.362, 11.307], [13.327, 6.846, 0.48], [5.88, 1.237, 4.828], [0.554, 5.003, 3.466], [10.805, 7.96, 11.984], [7.773, 11.682, 6.527], [0.968, 5.058, 11.006], [12.971, 8.35, 11.144], [2.961, 3.867, 8.493], [0.503, 5.35, 5.79], [8.953, 2.45, 4.136], [2.717, 4.976, 6.418]], "Te": [[13.036, 1.694, 1.266], [8.777, 0.101, 12.209], [6.476, 12.976, 8.357], [6.103, 11.377, 0.706], [9.773, 10.213, 2.958], [7.037, 4.332, 1.65], [8.156, 10.122, 9.99], [10.157, 5.888, 4.733], [13.072, 13.195, 4.84], [10.227, 11.564, 6.997], [5.954, 7.467, 12.349], [3.557, 10.592, 10.864], [0.834, 13.325, 8.72], [6.191, 8.735, 4.104]]}}, "structure_relaxed_by_dft": {"cubic_cell_side_angstrom": 13.381, "positions_angstrom": {"Ge": [[8.974, 5.073, 0.479], [0.84, 2.661, 8.426], [12.548, 3.633, 6.839], [2.889, 4.077, 2.803], [10.113, 9.293, 8.515], [12.233, 7.924, 4.142], [11.024, 4.462, 8.88], [7.141, 6.306, 8.031], [7.988, 2.755, 8.48], [4.337, 4.779, 0.695], [7.183, 12.697, 4.463], [10.738, 12.06, 12.481], [10.053, 4.222, 2.681], [1.111, 11.895, 11.019], [7.662, 7.288, 10.413], [7.489, 9.187, 0.474], [4.334, 11.259, 8.441], [12.312, 3.244, 2.867], [4.701, 1.026, 6.882], [11.768, 13.307, 2.619], [5.404, 5.946, 4.56], [9.43, 9.962, 12.419]], "S": [[0.968, 8.543, 12.852], [5.22, 9.234, 7.794], [3.987, 6.211, 2.587], [0.056, 7.383, 6.067], [3.831, 6.794, 6.058], [11.334, 7.043, 0.529], [9.804, 6.586, 10.826], [0.039, 3.228, 10.497], [0.145, 6.734, 9.868], [0.636, 6.867, 2.536], [3.087, 4.973, 10.239], [10.213, 2.187, 9.498], [8.887, 4.802, 7.642], [7.065, 3.036, 4.938], [0.885, 5.052, 13.057], [7.356, 3.55, 10.703], [4.681, 2.561, 8.559], [4.543, 0.899, 3.17], [3.544, 3.471, 4.982], [8.498, 8.112, 7.012], [10.025, 1.675, 5.555], [13.184, 10.151, 9.935], [10.258, 3.363, 12.883]], "Sb": [[4.928, 11.72, 3.474], [6.436, 0.929, 0.743], [2.762, 12.521, 6.582], [8.43, 7.959, 2.675], [11.758, 10.93, 1.407], [8.665, 0.245, 2.462]], "Si": [[6.914, 9.493, 6.544], [12.103, 2.096, 5.05], [9.103, 2.579, 11.332], [0.081, 6.872, 0.45], [5.908, 1.265, 4.806], [0.648, 4.841, 3.415], [10.843, 8.025, 12.015], [7.835, 11.673, 6.499], [1.027, 5.073, 10.897], [13.037, 8.438, 11.14], [2.959, 3.836, 8.393], [0.522, 5.326, 5.743], [8.896, 2.434, 3.885], [2.775, 4.992, 6.322]], "Te": [[13.173, 1.546, 1.105], [8.37, 0.178, 11.976], [6.488, 12.91, 8.33], [5.674, 11.109, 0.718], [9.852, 10.237, 3.423], [6.707, 3.73, 1.382], [8.01, 9.924, 10.183], [10.451, 5.898, 4.649], [13.292, 13.261, 4.862], [10.212, 11.611, 7.159], [6.111, 7.35, 12.553], [3.64, 10.92, 10.866], [0.858, 13.301, 8.562], [6.124, 8.752, 4.179]]}}, "run_times": ["a learned potential's quench at 0.5 K/ps in LAMMPS, 4 melts to a run, 4 runs (399 to 401 atoms): 5,595 to 5,903 s each on 4 vCPUs (AMD EPYC).", "a learned potential's quench of 6 small cells in LAMMPS (78 atoms): 210 s on 4 vCPUs (AMD EPYC).", "r²SCAN-D3 relaxation, 6 runs (78 to 80 atoms): 78 to 614 s each on 16 vCPUs (AMD EPYC, Intel Xeon).", "r²SCAN-D3 single point, 6 runs (78 to 80 atoms): 8 to 31 s each on 16 vCPUs (Intel Xeon).", "HSE06 single point, 6 runs (78 to 80 atoms): 25 to 54 s each on 16 vCPUs (Intel Xeon)."]}